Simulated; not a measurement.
{"subject": "Diffusion of Cu in place of Al, with one Al vacancy, along the coincidence interface of Al3Sc(111) with Ta-terminated WC-type TaN(0001)", "series": ["Vacancies, alone or with a guest, diffusing along the coincidence interface of Al3Sc(111) with Ta-terminated WC-type TaN(0001), in which the moving element changes", "Diffusion of Cu in place of Al, with one Al vacancy, along interfaces of Al3Sc (L12), in which the liner or cap changes"], "method": "Plane-wave PAW r²SCAN, at a cutoff of 510 eV, with no spin–orbit coupling, zero-point energy, tunnelling or entropy. The periodic cell has 156 sites and one defect, 10.0 Å from its images. Its size is fixed, as are the atoms at its second interface, 14.3 Å away through the Al3Sc and 11.1 Å on the other side. The perfect crystal's cell has 108 sites, and meshes that are about as dense. A learned potential proposed the defect's forms and the hops between them, some of several atoms at once, from 4.5 Å into the Al3Sc, where heights are negative, to 1.0 Å beyond the interface. The guest wasn't tried on the sites of the TaN or inside that, where it may lie lower. An optimiser of ours then relaxed on r²SCAN's forces the forms that might be lowest, and the forms and saddles of the lowest routes, aiming at 0.03 eV/Å, on 4 k-points and with a Gaussian smearing of 0.25 eV. Those runs had no spin. It passed by those of the host's hops that the potential, corrected by the case's DFT results, put about 0.3 eV or more under their route's top. Hops in which atoms pass from site to site in a ring round the cell, or that take an antisite about half its width from the rest of the defect, were left out. Each relaxed hop was traced from end to end, in steps that move no atom by more than about 1 Å, so a short one may have no points but its ends and its top. No frequencies were calculated. Each energy is a single point on 27 k-points, with a search for lower electronic states, extrapolated from a smearing of 0.15 eV. There the program solves a few k-points and interpolates to the rest, and the search's trials take a coarser mesh. The other methods are such single points on r²SCAN's deciding structures, on 27 k-points, scaled to their own volume of Al3Sc: PBEsol (480 eV, lengths × 0.9961) and RPBE (480 eV, lengths × 1.0128). Lengths, charges and moments are r²SCAN's. A route is a chain of hops that carries Cu on without end, at least partly along the named direction, and its migration barrier is its highest point over that defect's lowest form. A guest and its vacancy or extra atom travel together, within about half the cell's width, so routes on which they part are left out. Of the host's atoms only Al was sent from site to site, so forms and routes with antisites weren't sought, though any that turned up count. They could raise or lower the barrier. Each migration barrier counts from the lowest state in its own cell, so where the interface binds the mover it can have a higher one than the crystal and still carry more.", "known_errors": "In random cases without a gap, a second search, twice as hard and on another potential, changed the easiest direction's value by 0.03 eV on average (2% of the mean value), and by over 0.1 eV in 4 of 32, and the other direction's by 0.02 eV on average (1% of the mean value), and by over 0.1 eV in 3 of 32. In tests, mostly of metals' grain boundaries, a new search in a cell of about twice the area changed the easiest direction's value by 0.15 eV on average (8% of the mean value), and by over 0.1 eV in 7 of 12, and the other direction's by 0.13 eV on average (6% of the mean value), and by over 0.1 eV in 3 of 11. One ordered boundary or interface at 0 K isn't a real one, which is more disordered and has many routes. ", "lab_check": "This sort missed its lab check, of activation energies along wires' interfaces. Differences between liners or caps were off by 0.39 eV, or 128% of their measured size. Real liners and caps are often amorphous, and ours are crystals.", "clean_interface": {"method": "r²SCAN", "surface_cells_of_wire_and_partner": [1, 4], "angle_between_their_shortest_lattice_vectors_deg": 0.0, "wire_strain_percent": 0, "partner_principal_strains_percent": [-1.6, -1.6], "wire_thickness_A": 14.3, "partner_thickness_A": 11.1, "wire_atoms_in_a_full_layer": 12, "wire_atoms_added_at_the_interface": 0, "wires_outer_layers": [{"atoms": 12, "spacing_from_the_partners_first_layer_A": 2.37}], "pairs_across_the_interface": {"Al-N": {"shortest_A": 3.78}, "Al-Ta": {"shortest_A": 2.82, "within_3.49_A": {"pairs_per_nm2": 31.1, "mean_A": 2.85}}, "Sc-N": {"shortest_A": 4.02}, "Sc-Ta": {"shortest_A": 3.06, "within_4.08_A": {"pairs_per_nm2": 10.4, "mean_A": 3.06}}}, "work_of_separation_J_m2": 4.36, "work_of_parting_one_layer_within_the_wire_J_m2": 2.73, "found_by": "learned potentials' searches over translations and the number of the wire's formula units, with the lowest forms relaxed in r²SCAN. The orientation and termination were chosen, and the interface was kept sharp."}, "in_the_perfect_crystal": [{"defect": "Cu in place of Al, with one Al vacancy", "searched": {"PET-MAD": {"starts": 30, "forms": 12, "paths": 37}, "r²SCAN": {"forms": 12, "paths": 7, "further_tops_looked_at": 4}}, "forms": [{"form": "A", "Cu": {"neighbours_A": {"Al": [2.81, 2.82, 2.82, 2.82, 2.82, 2.82, 2.83, 2.83], "Sc": [2.92, 2.92, 2.92, 2.92]}, "next_atom_beyond_those_A": 4.08, "Voronoi_volume_A3": 16.4, "from_the_nearest_Al_site_A": 0.0, "Bader_charge_e": -0.94}, "emptiest_Al_site_before_it_was_emptied": {"neighbours_A": {"Sc": [2.89, 2.89, 2.89, 2.89], "Al": [2.89, 2.89, 2.89, 2.89, 2.89, 2.89, 2.89, 2.89]}, "next_atom_beyond_those_A": 4.09, "Voronoi_volume_A3": 17.1}, "nearest_atom_to_that_site_now_A": 2.86, "Cu_to_that_A": 7.64, "over_the_lowest_form_eV": {"r²SCAN": 0.0}}, {"form": "B", "Cu": {"neighbours_A": {"Al": [2.82, 2.82, 2.82, 2.82, 2.82, 2.82, 2.82, 2.83], "Sc": [2.91, 2.92, 2.92, 2.92]}, "next_atom_beyond_those_A": 4.08, "Voronoi_volume_A3": 16.4, "from_the_nearest_Al_site_A": 0.0, "Bader_charge_e": -0.93}, "emptiest_Al_site_before_it_was_emptied": {"neighbours_A": {"Sc": [2.89, 2.89, 2.89, 2.89], "Al": [2.89, 2.89, 2.89, 2.89, 2.89, 2.89, 2.89, 2.89]}, "next_atom_beyond_those_A": 4.09, "Voronoi_volume_A3": 17.1}, "nearest_atom_to_that_site_now_A": 2.86, "Cu_to_that_A": 7.08, "over_the_lowest_form_eV": {"r²SCAN": 0.0}}, {"form": "C", "Cu": {"neighbours_A": {"Al": [2.81, 2.81, 2.81, 2.81, 2.82, 2.83, 2.83, 2.85], "Sc": [2.91, 2.91, 2.91, 2.92]}, "next_atom_beyond_those_A": 4.07, "Voronoi_volume_A3": 16.4, "from_the_nearest_Al_site_A": 0.01, "Bader_charge_e": -0.94}, "emptiest_Al_site_before_it_was_emptied": {"neighbours_A": {"Sc": [2.89, 2.89, 2.89, 2.89], "Al": [2.89, 2.89, 2.89, 2.89, 2.89, 2.89, 2.89, 2.89]}, "next_atom_beyond_those_A": 4.09, "Voronoi_volume_A3": 17.1}, "nearest_atom_to_that_site_now_A": 2.85, "Cu_to_that_A": 5.01, "over_the_lowest_form_eV": {"r²SCAN": 0.04}}, {"form": "D", "Cu": {"neighbours_A": {"Al": [2.79, 2.79, 2.79, 2.79, 2.84, 2.85, 2.85, 2.86], "Sc": [2.91, 2.91, 2.91, 2.91]}, "next_atom_beyond_those_A": 4.03, "Voronoi_volume_A3": 16.3, "from_the_nearest_Al_site_A": 0.05, "Bader_charge_e": -0.94}, "emptiest_Al_site_before_it_was_emptied": {"neighbours_A": {"Sc": [2.89, 2.89, 2.89, 2.89], "Al": [2.89, 2.89, 2.89, 2.89, 2.89, 2.89, 2.89, 2.89]}, "next_atom_beyond_those_A": 4.09, "Voronoi_volume_A3": 17.1}, "nearest_atom_to_that_site_now_A": 2.86, "Cu_to_that_A": 4.13, "over_the_lowest_form_eV": {"r²SCAN": 0.06}}, {"form": "E", "Cu": {"neighbours_A": {"Al": [2.72, 2.76, 2.76, 2.78, 2.85, 2.85, 2.86], "Sc": [2.87, 2.87, 2.94, 2.94]}, "next_atom_beyond_those_A": 4.0, "Voronoi_volume_A3": 17.3, "from_the_nearest_Al_site_A": 0.12, "Bader_charge_e": -0.99}, "emptiest_Al_site_before_it_was_emptied": {"neighbours_A": {"Sc": [2.89, 2.89, 2.89, 2.89], "Al": [2.89, 2.89, 2.89, 2.89, 2.89, 2.89, 2.89, 2.89]}, "next_atom_beyond_those_A": 4.09, "Voronoi_volume_A3": 17.1}, "nearest_atom_to_that_site_now_A": 2.8, "Cu_to_that_A": 3.0, "over_the_lowest_form_eV": {"r²SCAN": 0.16}}], "main_hops": [{"hop": 1, "between_forms": ["one that isn't listed", "A"], "atoms_that_move_A": [["Al", 2.82]], "Al_at_the_top": {"neighbours_A": {"Al": [2.54, 2.55, 2.94, 2.95], "Sc": [2.78, 2.78]}, "next_atom_beyond_those_A": 3.43, "Voronoi_volume_A3": 21.7, "Bader_charge_e": -0.71}, "top_over_the_lowest_form_eV": {"r²SCAN": 1.05}}, {"hop": 2, "between_forms": ["D", "one that isn't listed"], "atoms_that_move_A": [["Al", 2.83]], "Al_at_the_top": {"neighbours_A": {"Al": [2.54, 2.54, 2.94, 2.95], "Sc": [2.77, 2.77]}, "next_atom_beyond_those_A": 3.43, "Voronoi_volume_A3": 21.6, "Bader_charge_e": -0.73}, "top_over_the_lowest_form_eV": {"r²SCAN": 1.1}}, {"hop": 3, "between_forms": ["E", "E"], "atoms_that_move_A": [["Cu", 3.12]], "Cu_at_the_top": {"neighbours_A": {"Al": [2.37, 2.37, 2.62, 2.63], "Sc": [2.91, 2.91]}, "next_atom_beyond_those_A": 3.59, "Voronoi_volume_A3": 20.4, "Bader_charge_e": -1.41}, "top_over_its_two_ends_eV": {"r²SCAN": [0.95, 0.95]}, "top_over_the_lowest_form_eV": {"r²SCAN": 1.11}}, {"hop": 4, "between_forms": ["D", "E"], "atoms_that_move_A": [["Al", 2.84]], "Al_at_the_top": {"neighbours_A": {"Al": [2.51, 2.51, 2.79], "Sc": [2.82, 2.82], "Cu": [2.98]}, "next_atom_beyond_those_A": 3.5, "Voronoi_volume_A3": 21.5, "Bader_charge_e": -0.73}, "top_over_its_two_ends_eV": {"r²SCAN": [1.09, 0.99]}, "top_over_the_lowest_form_eV": {"r²SCAN": 1.15}}], "lowest_route_in_any_direction": {"hops_in_a_repeat": 16, "repeat_A": 4.09, "highest_hop": 4, "migration_barrier_eV": {"r²SCAN": 1.15, "PBEsol": 1.16, "RPBE": 1.01}}}], "at_the_interface": [{"defect": "Cu in place of Al, with one Al vacancy", "searched": {"PET-MAD": {"starts": 84, "forms": 56, "paths": 129}, "r²SCAN": {"forms": 15, "paths": 6, "further_tops_looked_at": 9}}, "forms": [{"form": "A", "Cu": {"height_A": -3.66, "neighbours_A": {"Al": [2.68, 2.72, 2.82, 2.82, 2.91, 2.95, 3.01], "Sc": [2.83, 2.85, 2.88, 2.95]}, "next_atom_beyond_those_A": 3.96, "Voronoi_volume_A3": 17.4, "from_the_nearest_Al_site_A": 0.15}, "emptiest_Al_site_before_it_was_emptied": {"height_A": -3.64, "neighbours_A": {"Sc": [2.84, 2.88, 2.89, 2.89], "Al": [2.86, 2.86, 2.89, 2.89, 2.92, 2.92, 3.02, 3.02]}, "next_atom_beyond_those_A": 4.08, "Voronoi_volume_A3": 17.3}, "nearest_atom_to_that_site_now_A": 2.74, "Cu_to_that_A": 3.07, "over_the_lowest_form_eV": {"r²SCAN": 0.0}}, {"form": "B", "Cu": {"height_A": -3.65, "neighbours_A": {"Al": [2.67, 2.72, 2.83, 2.83, 2.9, 2.95, 3.0], "Sc": [2.83, 2.85, 2.88, 2.95]}, "next_atom_beyond_those_A": 3.97, "Voronoi_volume_A3": 17.4, "from_the_nearest_Al_site_A": 0.16}, "emptiest_Al_site_before_it_was_emptied": {"height_A": -3.64, "neighbours_A": {"Sc": [2.84, 2.88, 2.89, 2.89], "Al": [2.86, 2.86, 2.89, 2.89, 2.92, 2.92, 3.02, 3.02]}, "next_atom_beyond_those_A": 4.08, "Voronoi_volume_A3": 17.3}, "nearest_atom_to_that_site_now_A": 2.75, "Cu_to_that_A": 3.08, "over_the_lowest_form_eV": {"r²SCAN": 0.0}}, {"form": "C", "Cu": {"height_A": -3.7, "neighbours_A": {"Al": [2.74, 2.75, 2.77, 2.81, 2.85, 2.88, 3.06, 3.06], "Sc": [2.85, 2.87, 2.9, 2.94]}, "next_atom_beyond_those_A": 4.02, "Voronoi_volume_A3": 16.7, "from_the_nearest_Al_site_A": 0.08}, "emptiest_Al_site_before_it_was_emptied": {"height_A": -3.64, "neighbours_A": {"Sc": [2.84, 2.88, 2.89, 2.89], "Al": [2.86, 2.86, 2.89, 2.89, 2.92, 2.92, 3.02, 3.02]}, "next_atom_beyond_those_A": 4.08, "Voronoi_volume_A3": 17.3}, "nearest_atom_to_that_site_now_A": 2.78, "Cu_to_that_A": 5.73, "over_the_lowest_form_eV": {"r²SCAN": 0.02}}, {"form": "D", "Cu": {"height_A": -3.71, "neighbours_A": {"Al": [2.7, 2.74, 2.75, 2.77, 2.78, 3.08, 3.09], "Sc": [2.82, 2.85, 2.91, 2.93]}, "next_atom_beyond_those_A": 3.95, "Voronoi_volume_A3": 17.5, "from_the_nearest_Al_site_A": 0.16}, "emptiest_Al_site_before_it_was_emptied": {"height_A": -3.64, "neighbours_A": {"Sc": [2.84, 2.88, 2.89, 2.89], "Al": [2.86, 2.86, 2.89, 2.89, 2.92, 2.92, 3.02, 3.02]}, "next_atom_beyond_those_A": 4.08, "Voronoi_volume_A3": 17.3}, "nearest_atom_to_that_site_now_A": 2.68, "Cu_to_that_A": 3.0, "over_the_lowest_form_eV": {"r²SCAN": 0.14}}], "main_hops": [{"hop": 1, "between_forms": ["B", "B"], "atoms_that_move_A": [["Cu", 3.23]], "Cu_at_the_top": {"height_A": -4.33, "neighbours_A": {"Al": [2.37, 2.39, 2.5, 2.55], "Sc": [2.87, 3.03]}, "next_atom_beyond_those_A": 3.46, "Voronoi_volume_A3": 20.0}, "top_over_its_two_ends_eV": {"r²SCAN": [0.71, 0.71]}, "top_over_the_lowest_form_eV": {"r²SCAN": 0.71}}, {"hop": 2, "between_forms": ["D", "C"], "atoms_that_move_A": [["Al", 3.12]], "Al_at_the_top": {"height_A": -4.05, "neighbours_A": {"Al": [2.52, 2.57, 2.83, 2.84], "Sc": [2.77, 2.84]}, "next_atom_beyond_those_A": 3.57, "Voronoi_volume_A3": 21.8}, "top_over_its_two_ends_eV": {"r²SCAN": [1.07, 1.19]}, "top_over_the_lowest_form_eV": {"r²SCAN": 1.21}}], "lowest_route_along_[10-1]": {"hops_in_a_repeat": 17, "repeat_A": {"[10-1]": 2.89, "[-12-1]": 5.01}, "highest_hop": 2, "migration_barrier_eV": {"r²SCAN": 1.21, "PBEsol": 1.19, "RPBE": 1.07}}, "lowest_route_along_[-12-1]": {"hops_in_a_repeat": 17, "repeat_A": {"[10-1]": 2.89, "[-12-1]": 5.01}, "highest_hop": 2, "migration_barrier_eV": {"r²SCAN": 1.21, "PBEsol": 1.19, "RPBE": 1.07}}}], "result": {"in the perfect crystal": {"migration_barrier_eV": {"r²SCAN": 1.15, "PBEsol": 1.16, "RPBE": 1.01}}, "along [10-1]": {"migration_barrier_eV": {"r²SCAN": 1.21, "PBEsol": 1.19, "RPBE": 1.07}}, "along [-12-1]": {"migration_barrier_eV": {"r²SCAN": 1.21, "PBEsol": 1.19, "RPBE": 1.07}}, "segregation_energy_eV_negative_if_bound": {"r²SCAN": 0.6, "PBEsol": 0.62, "RPBE": 0.61}, "easiest_top_over_the_lowest_state_in_the_perfect_crystal_eV": {"r²SCAN": 1.81, "PBEsol": 1.82, "RPBE": 1.68}, "easiest_direction_less_the_perfect_crystal_eV": {"r²SCAN": 0.07, "PBEsol": 0.03, "RPBE": 0.07}, "agreement": "In r²SCAN and RPBE the migration barrier is higher along the interface. In PBEsol the difference is within 0.05 eV of zero. They span 0.04 eV, or 57% of the largest.", "with_the_segregation_energy_counted": {"about": "That difference plus the segregation energy is the change in the activation energy of the flux that this defect carries, while it's dilute and in equilibrium with the perfect crystal. A strongly bound one soon fills its sites, and then gains less. Another defect may carry more.", "easiest_direction_less_the_perfect_crystal_eV": {"r²SCAN": 0.66, "PBEsol": 0.65, "RPBE": 0.67}, "agreement": "The methods agree on the sign. In r²SCAN, PBEsol and RPBE that flux has a higher activation energy along the interface. They span 0.02 eV, or 3% of the largest."}, "log10_rates": {"about": "The common logarithm of (kT/h) exp(−E/kT), per second, with that migration barrier as E. The prefactor is assumed, and entropies and correlation are left out, so it may be off by a few powers of ten. It's for a defect that is already there.", "at_100_C": {"easiest direction": {"r²SCAN": -3.5, "PBEsol": -3.2, "RPBE": -1.6, "spread": 1.9}, "perfect crystal": {"r²SCAN": -2.6, "PBEsol": -2.8, "RPBE": -0.8, "spread": 2.0}}, "at_400_C": {"easiest direction": {"r²SCAN": 4.1, "PBEsol": 4.2, "RPBE": 5.1, "spread": 1.0}, "perfect crystal": {"r²SCAN": 4.5, "PBEsol": 4.5, "RPBE": 5.6, "spread": 1.1}}}}, "structures": {"of": "Cu in place of Al, with one Al vacancy, at the interface, relaxed in r²SCAN", "cell_A": [[8.6688, 5.0049, 0.0], [-8.6688, 5.0049, 0.0], [-2.8896, 1.6683, 25.4146]], "interface_at_z_A": 12.71, "symbols": "Sc N N N N Ta Ta Ta Ta Sc N N N N Ta Ta Ta Ta Sc N N N N Ta Ta Ta Ta Al Al Al Al Al Al Al Al Al Sc Sc Sc Sc Sc Ta Ta Ta Ta N N N N Ta Ta Ta Ta N N N N Ta Ta Ta Ta Sc Sc Sc Sc Sc Ta Ta Ta Ta N N N N Ta Ta Ta Ta N N N N Ta Ta Ta Ta Sc Sc Sc Sc Sc Ta Ta Ta Ta N N N N Ta Ta Ta Ta N N N N Ta Ta Ta Ta Al Al Al Al Al Al Al Al Al Al Al Al Al Al Al Al Al Al Al Al Al Al Al Al Al Al Al Al Al Al Al Al Al Al Al Al Al Al Al Al Al Al Al Cu", "lowest_form_A": [[1.45, 2.5, 25.11], [1.45, 2.5, 21.14], [-2.9, 5.01, 21.14], [-1.44, 2.5, 21.14], [0.01, 5.01, 21.14], [-0.0, 3.34, 22.6], [-4.33, 5.84, 22.64], [-2.89, 3.34, 22.6], [-1.44, 5.84, 22.6], [-1.44, 7.51, 25.11], [-1.44, 7.51, 21.14], [-5.78, 10.02, 21.14], [-4.33, 7.5, 21.14], [-2.88, 10.02, 21.14], [-2.89, 8.35, 22.6], [-7.22, 10.85, 22.64], [-5.78, 8.35, 22.6], [-4.33, 10.84, 22.6], [4.34, 7.51, 25.11], [4.34, 7.51, 21.14], [-0.0, 10.02, 21.14], [1.45, 7.5, 21.14], [2.9, 10.02, 21.14], [2.89, 8.35, 22.6], [-1.44, 10.85, 22.64], [0.0, 8.35, 22.6], [1.45, 10.84, 22.6], [-2.83, 4.97, 24.92], [-1.44, 2.57, 24.92], [-0.06, 4.97, 24.92], [-5.72, 9.98, 24.92], [-4.33, 7.58, 24.92], [-2.94, 9.98, 24.92], [0.06, 9.98, 24.92], [1.45, 7.58, 24.92], [2.84, 9.98, 24.92], [-1.45, 4.16, 1.96], [1.44, 2.48, 4.36], [4.35, 0.8, 6.69], [-1.46, 4.16, 9.12], [1.46, 2.56, 11.27], [0.01, 3.35, 13.91], [-4.34, 5.85, 13.82], [-2.88, 3.35, 13.91], [-1.44, 5.85, 13.91], [1.45, 2.52, 15.37], [-2.89, 5.02, 15.36], [-1.44, 2.51, 15.36], [0.01, 5.02, 15.36], [0.0, 3.34, 16.8], [-4.33, 5.85, 16.79], [-2.89, 3.35, 16.8], [-1.44, 5.85, 16.8], [1.45, 2.51, 18.25], [-2.89, 5.01, 18.25], [-1.44, 2.51, 18.25], [0.0, 5.01, 18.25], [0.0, 3.34, 19.7], [-4.33, 5.84, 19.7], [-2.89, 3.34, 19.7], [-1.44, 5.84, 19.7], [-4.33, 9.16, 1.96], [-1.45, 7.48, 4.35], [1.44, 5.8, 6.73], [-4.36, 9.16, 9.13], [-1.45, 7.52, 11.35], [-2.89, 8.36, 13.91], [-7.22, 10.86, 13.83], [-5.78, 8.35, 13.91], [-4.33, 10.86, 13.91], [-1.44, 7.52, 15.37], [-5.78, 10.02, 15.36], [-4.33, 7.51, 15.36], [-2.88, 10.02, 15.36], [-2.89, 8.35, 16.8], [-7.22, 10.85, 16.79], [-5.78, 8.35, 16.8], [-4.33, 10.85, 16.8], [-1.44, 7.52, 18.25], [-5.78, 10.02, 18.25], [-4.33, 7.51, 18.25], [-2.88, 10.02, 18.25], [-2.89, 8.35, 19.7], [-7.22, 10.85, 19.7], [-5.78, 8.35, 19.7], [-4.33, 10.85, 19.7], [1.44, 9.16, 1.96], [4.33, 7.48, 4.35], [7.21, 5.82, 6.72], [1.43, 9.14, 9.12], [4.34, 7.53, 11.35], [2.89, 8.36, 13.91], [-1.44, 10.86, 13.82], [0.0, 8.36, 13.91], [1.45, 10.86, 13.9], [4.34, 7.52, 15.37], [0.0, 10.02, 15.35], [1.45, 7.52, 15.36], [2.89, 10.02, 15.35], [2.89, 8.35, 16.8], [-1.44, 10.85, 16.79], [0.0, 8.35, 16.8], [1.45, 10.85, 16.8], [4.34, 7.52, 18.25], [0.0, 10.02, 18.25], [1.45, 7.51, 18.25], [2.89, 10.02, 18.25], [2.89, 8.35, 19.7], [-1.44, 10.85, 19.7], [0.0, 8.35, 19.7], [1.45, 10.85, 19.7], [2.87, 1.67, 2.0], [1.44, 4.14, 2.0], [0.02, 1.67, 2.0], [-2.88, 4.98, 4.36], [-1.44, 2.49, 4.37], [0.0, 4.98, 4.36], [0.0, 3.31, 6.75], [1.47, 0.81, 6.77], [2.85, 3.26, 6.83], [0.02, 1.64, 9.04], [-2.86, 5.0, 11.58], [-1.43, 2.55, 11.56], [-0.05, 5.03, 11.59], [-0.02, 6.67, 1.99], [-1.45, 9.14, 1.99], [-2.87, 6.67, 1.99], [-5.78, 9.98, 4.38], [-4.34, 7.5, 4.38], [-2.89, 9.99, 4.36], [-2.9, 8.31, 6.74], [-1.43, 5.8, 6.75], [0.0, 8.32, 6.73], [0.04, 6.62, 9.1], [-1.45, 9.18, 9.07], [-2.99, 6.64, 9.09], [-5.72, 10.04, 11.6], [-4.34, 7.53, 11.54], [-2.91, 10.01, 11.57], [5.76, 6.67, 1.99], [4.33, 9.14, 1.99], [2.9, 6.67, 2.0], [0.01, 9.98, 4.37], [1.44, 7.49, 4.36], [2.88, 9.98, 4.36], [2.88, 8.32, 6.74], [4.3, 5.79, 6.75], [5.77, 8.32, 6.73], [5.78, 6.65, 9.07], [4.3, 9.22, 9.07], [2.84, 6.62, 9.1], [0.04, 10.02, 11.57], [1.45, 7.56, 11.58], [2.87, 10.04, 11.54], [2.96, 1.53, 9.05]], "top_of_the_easiest_route_A": [[1.45, 2.5, 25.11], [1.45, 2.5, 21.14], [-2.9, 5.01, 21.14], [-1.44, 2.5, 21.14], [0.01, 5.01, 21.14], [-0.0, 3.34, 22.6], [-4.33, 5.84, 22.64], [-2.89, 3.34, 22.6], [-1.44, 5.84, 22.6], [-1.44, 7.51, 25.11], [-1.44, 7.51, 21.14], [-5.78, 10.02, 21.14], [-4.33, 7.5, 21.14], [-2.88, 10.02, 21.14], [-2.89, 8.35, 22.6], [-7.22, 10.85, 22.64], [-5.78, 8.35, 22.6], [-4.33, 10.84, 22.6], [4.34, 7.51, 25.11], [4.34, 7.51, 21.14], [-0.0, 10.02, 21.14], [1.45, 7.5, 21.14], [2.9, 10.02, 21.14], [2.89, 8.35, 22.6], [-1.44, 10.85, 22.64], [0.0, 8.35, 22.6], [1.45, 10.84, 22.6], [-2.83, 4.97, 24.92], [-1.44, 2.57, 24.92], [-0.06, 4.97, 24.92], [-5.72, 9.98, 24.92], [-4.33, 7.58, 24.92], [-2.94, 9.98, 24.92], [0.06, 9.98, 24.92], [1.45, 7.58, 24.92], [2.84, 9.98, 24.92], [-1.45, 4.17, 1.96], [1.44, 2.51, 4.34], [4.3, 0.81, 6.7], [-1.4, 4.25, 9.11], [1.43, 2.51, 11.35], [0.0, 3.34, 13.92], [-4.33, 5.85, 13.83], [-2.88, 3.34, 13.91], [-1.44, 5.84, 13.92], [1.45, 2.51, 15.38], [-2.89, 5.01, 15.36], [-1.44, 2.5, 15.36], [0.01, 5.01, 15.36], [0.0, 3.34, 16.8], [-4.33, 5.84, 16.79], [-2.89, 3.34, 16.8], [-1.44, 5.84, 16.8], [1.45, 2.51, 18.25], [-2.89, 5.01, 18.25], [-1.44, 2.5, 18.25], [0.0, 5.01, 18.25], [0.0, 3.34, 19.7], [-4.33, 5.84, 19.71], [-2.89, 3.34, 19.7], [-1.44, 5.84, 19.7], [-4.34, 9.17, 1.96], [-1.45, 7.5, 4.3], [1.41, 5.87, 6.72], [-4.26, 9.16, 9.11], [-1.46, 7.5, 11.37], [-2.89, 8.35, 13.92], [-7.22, 10.85, 13.82], [-5.78, 8.35, 13.91], [-4.34, 10.85, 13.91], [-1.44, 7.51, 15.38], [-5.78, 10.02, 15.36], [-4.33, 7.51, 15.36], [-2.88, 10.02, 15.36], [-2.89, 8.35, 16.8], [-7.22, 10.85, 16.79], [-5.78, 8.35, 16.8], [-4.33, 10.85, 16.8], [-1.44, 7.51, 18.25], [-5.78, 10.02, 18.25], [-4.33, 7.51, 18.25], [-2.88, 10.02, 18.25], [-2.89, 8.35, 19.7], [-7.22, 10.85, 19.71], [-5.78, 8.35, 19.7], [-4.33, 10.85, 19.7], [1.44, 9.18, 1.94], [4.34, 7.5, 4.34], [7.24, 5.8, 6.74], [1.46, 9.17, 9.08], [4.31, 7.49, 11.35], [2.9, 8.35, 13.91], [-1.44, 10.85, 13.83], [0.01, 8.35, 13.92], [1.45, 10.85, 13.91], [4.34, 7.51, 15.38], [0.0, 10.02, 15.36], [1.45, 7.51, 15.36], [2.9, 10.02, 15.36], [2.89, 8.35, 16.8], [-1.44, 10.85, 16.79], [0.0, 8.35, 16.8], [1.45, 10.85, 16.8], [4.34, 7.51, 18.25], [0.0, 10.02, 18.25], [1.45, 7.51, 18.25], [2.9, 10.02, 18.25], [2.89, 8.35, 19.7], [-1.44, 10.85, 19.71], [0.0, 8.35, 19.7], [1.45, 10.85, 19.7], [2.87, 1.68, 1.98], [1.45, 4.15, 1.99], [0.02, 1.69, 1.97], [-2.9, 5.0, 4.35], [-1.44, 2.51, 4.37], [-0.01, 5.0, 4.36], [0.03, 3.36, 6.78], [1.44, 0.85, 6.72], [2.87, 3.38, 6.76], [2.82, 1.72, 9.04], [-0.02, 1.68, 9.08], [-2.84, 4.97, 11.59], [-1.44, 2.54, 11.57], [-0.0, 4.98, 11.59], [-0.02, 6.68, 1.98], [-1.45, 9.15, 1.97], [-2.87, 6.68, 1.98], [-5.78, 10.01, 4.37], [-4.35, 7.51, 4.35], [-2.9, 10.01, 4.36], [-2.93, 8.32, 6.67], [-1.47, 5.82, 6.67], [0.17, 8.43, 6.5], [-0.99, 7.79, 8.65], [-3.15, 6.52, 9.21], [-5.77, 9.99, 11.55], [-4.34, 7.57, 11.59], [-2.93, 10.01, 11.6], [5.77, 6.68, 1.99], [4.34, 9.15, 1.98], [2.92, 6.68, 1.97], [-0.02, 10.04, 4.31], [1.46, 7.48, 4.31], [2.87, 9.99, 4.36], [2.92, 8.3, 6.74], [4.34, 5.83, 6.76], [5.82, 8.33, 6.72], [5.83, 6.67, 9.09], [4.33, 9.1, 9.04], [2.72, 6.52, 9.15], [0.04, 10.0, 11.57], [1.45, 7.56, 11.58], [2.87, 10.0, 11.56], [1.52, 4.02, 8.97]]}, "run_times": ["search for forms and paths on the learned potential PET-MAD (155 atoms): 864 s on 16 vCPUs (Intel Xeon).", "force constants on the learned potential PET-MAD, from which DFT's optimiser starts, 10 runs (155 atoms): 45 to 223 s each on 8 vCPUs (AMD EPYC, Intel Xeon).", "r²SCAN relaxations of forms, paths and saddles in the DFT code, 10 runs (155 atoms): 14 to 128 s each on one H100.", "search for forms and paths on the learned potential PET-MAD, 12 runs (107 to 155 atoms): 2 to 381 s each on 8 vCPUs (AMD EPYC, Intel Xeon).", "r²SCAN single point, with a search for lower electronic states, in the DFT code, 7 runs (155 to 156 atoms): 46 to 57 s each on one H100.", "PBEsol stresses of the perfect crystal, for its lattice, in the DFT code (4 atoms): 5 s on 16 vCPUs (AMD EPYC).", "PBEsol single point, with a search for lower electronic states, in the DFT code, 3 runs (155 atoms): 26 to 30 s each on one H100.", "RPBE stresses of the perfect crystal, for its lattice, in the DFT code (4 atoms): 5 s on 16 vCPUs (AMD EPYC).", "RPBE single point, with a search for lower electronic states, in the DFT code, 4 runs (155 to 156 atoms): 26 to 33 s each on one H100.", "PBEsol single point, with a search for lower electronic states, in the DFT code (156 atoms): 24 s on one H200.", "r²SCAN relaxations of forms, paths and saddles in the DFT code, 16 runs (107 atoms): 179 to 599 s each on 8 vCPUs (AMD EPYC 9755).", "r²SCAN single point, with a search for lower electronic states, in the DFT code, 10 runs (107 to 108 atoms): 359 to 532 s each on 8 vCPUs (AMD EPYC, AMD EPYC 9755).", "PBEsol single point, with a search for lower electronic states, in the DFT code, 5 runs (107 to 108 atoms): 115 to 181 s each on 8 vCPUs (AMD EPYC, AMD EPYC 9755).", "RPBE single point, with a search for lower electronic states, in the DFT code, 5 runs (107 to 108 atoms): 118 to 187 s each on 8 vCPUs (AMD EPYC, AMD EPYC 9755)."]}